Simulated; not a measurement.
{"formula": "Sr2ZnBiN", "space_group": "P2_1/m", "property": "band gap", "method": {"name": "HSE06, without phonons or spin–orbit coupling, but for the values that name the coupling", "program": "dft"}, "notes": ["The change that spin–orbit coupling makes to the gap is from HSE06 made self-consistent with it.", "In our tests on 16 gaps under 4 eV, HSE06 with the coupling was 0.2 eV narrower than measured on average, and it can be 1 eV narrower in an ionic crystal."], "structure": {"cell": {"a": 7.15, "b": 4.231, "c": 8.881, "beta": 108.7}, "sites": [["Sr", "2e", 0.1925, 0.25, 0.3654], ["Sr", "2e", 0.1936, 0.25, 0.969], ["Zn", "2e", 0.555, 0.25, 0.7622], ["Bi", "2e", 0.686, 0.25, 0.303], ["N", "2e", 0.834, 0.25, 0.8332]], "relaxed_in": "r²SCAN+rVV10", "starting_structure": "a guess, made by putting other elements into another crystal's structure, and relaxing or resizing it with learned potentials"}, "values": {"band_gap_eV": 0.73, "gap_type": "direct", "valence_top_at": "Γ", "conduction_bottom_at": "Γ", "least_direct_gap_eV": 0.73, "band_gap_with_spin_orbit_eV": 0.61, "least_direct_gap_with_spin_orbit_eV": 0.61}, "ground_state": {"method": "r²SCAN+rVV10", "program": "dft", "energy_above_hull_meV_per_atom": 0, "band_gap_eV": 0.46, "band_gap_with_spin_orbit_eV": 0.36, "magnetic_order": "none"}, "notes_on_the_results": {"notes": ["The coupling changes the ground state's gap, and its direct gaps on average, by so little that the bands are taken not to be inverted by it."], "on_the_method": {"known_error": "In our tests on 27 semiconductors to which it gave under 1 eV, HSE06 missed the measured gap by 0.2 eV on average."}}, "run_times": {"this_property": ["HSE06 single point with band energies, 3 runs (10 atoms): from 10 s (18 k-points, bands at 7 k-points) to 19 s (45 k-points, bands at 8 k-points) on 16 vCPUs (AMD EPYC), summing to 47 s.", "HSE06+SOC single point with band energies (10 atoms, 45 k-points, bands at 1 k-point): 2.2 min on 16 vCPUs (AMD EPYC).", "Together these used 47 vCPU-minutes."]}}